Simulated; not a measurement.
{"formula": "La2Pd9Ga", "space_group": "Cmmm", "property": "plasma frequency and Fermi velocity", "method": {"name": "r²SCAN", "program": "The DFT code and BoltzTraP2 26.3.1", "known_error": "In our tests on 28 metals, its plasma frequencies missed the measured ones by 13% in the median and were mostly too high, most of all in the magnets Fe and FeSn, at 1.7 and 2.6 times the measured."}, "notes": ["BoltzTraP2 interpolated the bands from 1144 irreducible k-points. The sums over the Fermi surface are at 300 K, without spin–orbit coupling. The plasma frequency is Drude's, unscreened. All electrons are taken to have one mean free path λ, which isn't calculated. Correlations that make electrons heavier are left out."], "structure": {"cell": {"a": 5.474, "b": 8.981, "c": 8.952}, "sites": [["La", "4k", 0, 0, 0.2346], ["Pd", "2b", 0.5, 0, 0], ["Pd", "4e", 0.25, 0.25, 0], ["Pd", "4f", 0.25, 0.25, 0.5], ["Pd", "8n", 0, 0.339, 0.2545], ["Ga", "2c", 0.5, 0, 0.5]], "relaxed_in": "r²SCAN", "starting_structure": "a guess, made by putting other elements into another crystal's structure, and relaxing or resizing it with learned potentials"}, "values": {"plasma_frequency_eV": 3.52, "rms_fermi_velocity_1e5_m_per_s": 4.59, "resistivity_times_mean_free_path_1e-16_ohm_m2": 19.3, "lowest_plasma_frequency_eV": 2.98, "highest_plasma_frequency_eV": 4.12, "resistivity_times_mean_free_path_along_best_axis_1e-16_ohm_m2": 14.3, "resistivity_times_mean_free_path_along_worst_axis_1e-16_ohm_m2": 27.4}, "ground_state": {"method": "r²SCAN", "program": "dft", "energy_above_hull_meV_per_atom": 6, "magnetic_order": "none"}, "notes_on_the_results": {"notes": ["The plasma frequency is 4.12 eV along b, 3.37 along a and 2.98 along c, with a root mean square of 3.52. On their own k-mesh, these sums have 0.41 states per eV and atom at the Fermi level.", "The resistivity times λ is 14.3 × 10⁻¹⁶ Ω m² along b, 20.4 along a and 27.4 along c, with a harmonic mean of 19.3."]}, "run_times": {"this_property": ["r²SCAN single point with band energies, 8 runs (12 atoms, 180 k-points): from 11 s (bands at 80 k-points) to 40 s (bands at 428 k-points) on 16 vCPUs (AMD EPYC), summing to 3.7 min.", "BoltzTraP2, band interpolation and Boltzmann transport, 4 runs (12 atoms, 8 bands): from 4 s (80 irreducible k-points) to 10 s (1,144 irreducible k-points) on 4 vCPUs (AMD EPYC), summing to 24 s.", "Together these used 61 vCPU-minutes."]}}